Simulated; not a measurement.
{"formula": "CeMgN2", "space_group": "Pnma", "property": "effective masses", "method": {"name": "r²SCAN without spin–orbit coupling or phonons, as the bare bands' conductivity masses, averaged over each edge's carriers at 300 K", "program": "The DFT code and BoltzTraP2 26.3.1"}, "notes": ["A carrier's mass is the harmonic mean over directions.", "The distance to the next band is the least at one k-point, among the states within 0.1 eV of the edge.", "Values are capped at 50 mₑ. A heavier mass is only rough, and the interpolation's noise can make it far too light.", "Coordinates of k are in the reciprocal axes of the conventional cell."], "caution": "Some of these results are doubtful; see the notes after them.", "structure": {"cell": {"a": 5.658, "b": 3.357, "c": 11.032}, "sites": [["Ce", "4c", 0.0951, 0.25, 0.1424], ["Mg", "4c", 0.3989, 0.25, 0.8987], ["N", "4c", 0.1243, 0.25, 0.7573], ["N", "4c", 0.2537, 0.25, 0.4942]], "relaxed_in": "r²SCAN", "starting_structure": "a guess, made by putting other elements into another crystal's structure, and relaxing or resizing it with learned potentials"}, "values": {"electron_mass_mₑ": 11, "electron_masses_by_direction_mₑ": {"along b": 4.7, "along c": 35, "along a": "over 50"}, "electron_density_of_states_mass_mₑ": 12, "effective_density_of_conduction_states_at_300_K_per_cm3": 9.9e+20, "conduction_bottom_at": "Γ", "distance_to_the_next_conduction_band_eV": 0.0, "hole_mass_mₑ": 1.5, "hole_masses_by_direction_mₑ": {"along a": 0.58, "along b": 5.5, "along c": 18}, "hole_density_of_states_mass_mₑ": 4.5, "effective_density_of_valence_states_at_300_K_per_cm3": 2.4e+20, "valence_top_at": "zone-boundary point k = (0, 0.5, 0)", "distance_to_the_next_valence_band_eV": 0.0}, "ground_state": {"method": "r²SCAN", "program": "dft", "energy_above_hull_meV_per_atom": 0, "magnetic_order": "none"}, "notes_on_the_results": {"notes": ["Electrons, whose edge lies at Γ: 4.66 mₑ along b, 34.7 along c and 56 along a, with a harmonic mean of 11.5. Their density-of-states mass, with all bands and valleys, is 11.6 mₑ. At the edge's own wavevector, the next band lies 0.06 eV higher. Among the states within 0.1 eV of the edge, that vertical distance falls to zero.", "Two bands meet at the valence top, to within 5 meV.", "The conduction band may be cerium's 4f, which r²SCAN misplaces.", "The remaining notes are on the crystal's structure and ground state.", "At its size, the gap in r²SCAN is typically 20 to 40% too narrow, by our tests, and can be under half the real one."], "on_the_method": {"known_error": "We have no test on bands as narrow as its electrons', whose masses depend strongly on the functional, and whose real carriers often hop as small polarons."}}, "run_times": {"this_property": ["r²SCAN single point with band energies, 2 runs (16 atoms, 40 k-points): 12 s (bands at 2 k-points) and 17 s (bands at 56 k-points) on 4 vCPUs (Intel Xeon).", "r²SCAN single point with band energies, 5 runs (16 atoms, 40 k-points): from 9 s (bands at 75 k-points) to 45 s (bands at 320 k-points) on 16 vCPUs (Intel Xeon), summing to 1.9 min.", "BoltzTraP2, band interpolation and Boltzmann transport (16 atoms, 19 bands, 591 irreducible k-points): 33 s on 4 vCPUs (AMD EPYC).", "Together these used 35 vCPU-minutes."]}}